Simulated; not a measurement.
{"formula": "Rb3NdV2O8", "space_group": "P-3m1", "property": "effective masses", "method": {"name": "r²SCAN without spin–orbit coupling or phonons, as the bare bands' conductivity masses, averaged over each edge's carriers at 300 K", "program": "Our DFT code and BoltzTraP2 26.3.1"}, "notes": ["A carrier's mass is the harmonic mean over directions.", "The distance to the next band is the least at one k-point, among the states within 0.1 eV of the edge.", "Real 4f levels, which are left out, can lie within the gap, and then take the place of a band edge.", "The remaining notes are on the crystal's structure and ground state.", "Nd is calculated as trivalent, with its 4f electrons held in the core, so their moment and levels are left out. Its PAW file is pslibrary's, regenerated with an added f projector that was set by agreement with VASP.", "The gap in r²SCAN is usually too narrow, but the 4f levels that are left out, above all Pr's and Tb's, can really lie inside a wide gap, and make the real one narrower still."], "caution": "Some of these results are doubtful; see the notes after them.", "structure": {"cell": {"a": 6.107, "c": 7.909}, "sites": [["Rb", "1a", 0, 0, 0], ["Rb", "2d", "1/3", "2/3", 0.3041], ["Nd", "1b", 0, 0, 0.5], ["V", "2d", "1/3", "2/3", 0.7529], ["O", "2d", "1/3", "2/3", 0.9612], ["O", "6i", 0.179, 0.821, 0.6775]], "relaxed_in": "r²SCAN", "starting_structure": "a guess, made by putting other elements into another crystal's structure, and relaxing or resizing it with learned potentials"}, "values": {"electron_mass_mₑ": 1.5, "electron_masses_by_direction_mₑ": {"in the ab plane": 1.2, "along c": 3.0}, "electron_density_of_states_mass_mₑ": 2.4, "effective_density_of_conduction_states_at_300_K_per_cm3": 9.1e+19, "conduction_bottom_at": "Γ", "distance_to_the_next_conduction_band_eV": 0.0, "hole_mass_mₑ": 4.7, "hole_masses_by_direction_mₑ": {"in the ab plane": 4.8, "along c": 4.6}, "hole_density_of_states_mass_mₑ": 12, "effective_density_of_valence_states_at_300_K_per_cm3": 1.1e+21, "valence_top_at": "M", "distance_to_the_next_valence_band_eV": 0.0}, "ground_state": {"method": "r²SCAN", "program": "our DFT code", "energy_above_hull_meV_per_atom": 0, "magnetic_order_without_4f_moments": "none"}, "notes_on_the_results": {"notes": ["Two bands meet at the conduction bottom, to within 5 meV."], "on_the_method": {"known_error": "We have no test on bands as narrow as its holes', whose masses depend strongly on the functional, and whose real carriers often hop as small polarons."}}, "run_times": {"this_property": ["Our DFT code, r²SCAN single point with band energies, 2 runs (14 atoms, 36 k-points): 6 s (bands at 1 k-point) and 14 s (bands at 38 k-points) on 4 vCPUs (Intel Xeon).", "Our DFT code, r²SCAN single point with band energies, 4 runs (14 atoms, 36 k-points): from 13 s to 18 s (both of those: bands at 320 k-points) on 16 vCPUs, summing to 64 s.", "BoltzTraP2, band interpolation and Boltzmann transport (14 atoms, 8 bands, 493 irreducible k-points): 8 s on 4 vCPUs (AMD EPYC).", "Together these used 19 vCPU-minutes."]}}